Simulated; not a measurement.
{"reaction": "SiH2I2 + N2H4 → SiHI2NHNH2 + H2", "what": "Protolysis in the gas: the NH2NH of N2H4 takes the place of H on Si, and that leaves with its H.", "about": "One reaction of two uncharged molecules in the gas. The first is a precursor for atomic layer or chemical vapour deposition, a fragment of one or the product of its earlier exchanges, and the other a co-reactant, etchant, by-product or radical that it may meet. Such reactions run where doses overlap, and are only analogues of those on a surface. The reaction was listed by rule, so the same pair may react faster in another way, and its molecules may never have been made. Each is taken as a monomer, though some, such as BH3 and many of Al's, dimerise. Formulas show which atoms are joined, and no multiple bonds.", "method": {"program": "PySCF 2.15.1, in Gaussian basis sets with density fitting. Elements beyond Kr have scalar-relativistic core potentials, and lighter ones no relativity.", "search": "The learned potential OrbMol-v2 searched each molecule's shapes, conformers and spins. It sought the path from random guesses with the bonds half made, and by drawing the free molecules together, and followed each saddle down on both sides. Isomers of one complex are taken to interconvert freely.", "structures": "The lowest few forms of each molecule and the lowest path's saddles were relaxed in ωB97X-D3(BJ), in def2-TZVP with def2-SVP on C and H. So were that path's intermediates, and the reactants' complex and the deepest one where the potential binds them by over 34 kJ/mol, in one whole spin. That functional also gave the harmonic vibrations (by finite differences), the dipoles, the Mayer bond orders and the Hirshfeld charges, whose free atoms are spherical, spin-restricted Hartree–Fock ones.", "energies": "Single points on those structures in def2-TZVPD, with no counterpoise correction. ωB97M-V is the main method, and each molecule has the spin that is lowest in it. Open shells are unrestricted, and so is a singlet saddle, pair's complex or molecule with a partly filled d shell, where ωB97X-D3(BJ) finds that lower. Those states were tested for stability only in that functional, from which the others start. The d⁰ molecules of Cr, Ru and Os were tested too, unless a doubt says otherwise, but are taken as open shells only where all four functionals prefer that by 8 kJ/mol or more, since exact exchange favours it. Other singlet molecules are restricted and untested. r²SCAN has no exact exchange, and usually puts barriers too low. Spin–orbit coupling is left out, but for the levels of free O, OH and halogen atoms, which are from separate first-order PBE0 runs in our DFT code.", "CCSD(T)": "On restricted Hartree–Fock orbitals with a frozen core, in def2-TZVPP, plus MP2's change on going to def2-QZVPP. It isn't extrapolated to a complete basis. Transition metals' outer s and p shells, and the d shells of Ga to Br and In to I, are correlated in these valence bases with no counterpoise correction, which overbinds their saddles and complexes (by up to 26 kJ/mol, or 39%, in a few tests in MP2).", "thermal_terms": "Ideal gases at 1 bar, of rigid rotors with unscaled harmonic vibrations, each in one conformer. The entropy of modes under about 100 cm⁻¹ is damped by Grimme's formula. All the methods share these terms.", "rates": "Transition-state theory from the free reactants over each saddle, with Eckart's tunnelling. That is in series with their meeting, as hard spheres 5 Å across, and with the products' parting, by detailed balance with such a meeting (or for a single product, with its falling apart at kT/h). They're forward rates, in the limit of high pressure, with any complex in a steady state. An error of 10 kJ/mol changes one eightfold at 300 °C. The shared entropies' error can be tenfold too, and isn't in the spread."}, "known_errors": ["Against measurements on small molecules, ωB97M-V missed three of our five marks. Its reaction enthalpies are off by 7 kJ/mol on average (8%) in 27 cases with no transition metal, which passed, and by 20 (24%) in 14 with one, which missed. Its 16 rates of abstraction are off threefold on average, which passed. Its 12 other rates are off twentyfold, and their changes between like cases by 106%, which missed. The worst are its only two of transition metals: Ti(NMe2)4 with NH3 is ten million times too slow, for no known reason, and Fe(CO)4 with H2, which changes spin, 20,000 times too fast. Its 20 activation energies are off by 7 kJ/mol (42%), which missed. In that order CCSD(T), which lacks that Ti case, is off by 6%, 16%, elevenfold, eightfold and 21%. Four more cases have no calculated rate. Nearly all the rates are of silanes and germanes, and none is of Mo, W, Ru, Rh or Ir, nor of an exchange between centres, a silylation, an addition to an oxo or a transfer of O.", "In 47 random cases with a rate, most of them small, a separate search from other random starts gave one over ten times higher in 1 (2%), by 300,000 times, and over ten times lower in 2.", "DFT refines only the potential's lowest saddle for a stage, unless that fails. "], "molecules": {"SiH2I2": {"spin": "singlet", "reacting_bonds": ["Si–H 1.48 Å, order 0.94"], "charges_e": ["Si +0.24"], "dipole_D": 0.84, "symmetry_number": 2}, "N2H4": {"spin": "singlet", "reacting_bonds": ["H–N 1.02 Å, order 0.99"], "dipole_D": 2.04, "symmetry_number": 2}, "SiHI2NHNH2": {"spin": "singlet", "reacting_bonds": ["Si–N 1.69 Å, order 1.28; summed over that group's 2 donor atoms, 1.35"], "charges_e": ["Si +0.29"], "dipole_D": 0.93, "symmetry_number": 1}, "H2": {"spin": "singlet", "reacting_bonds": ["H–H 0.76 Å, order 1.00"], "dipole_D": 0.0, "symmetry_number": 2}}, "reaction_enthalpy_at_298_K_kJ_mol": {"ωB97M-V": -60.4, "PW6B95-D3(BJ)": -59.5, "PBE0-D3(BJ)": -57.0, "r²SCAN-D4": -64.3, "CCSD(T)": -58.9, "range": "7.3 kJ/mol, 12% of their mean size", "signs": "agree"}, "of_which_zero_point_kJ_mol": -20.6, "reaction_entropy_at_298_K_J_mol_K": -35.6, "ωB97M-V_reaction_free_energy_at_1_bar_kJ_mol": {"100 °C": -46.6, "200 °C": -42.9, "300 °C": -39.5, "400 °C": -36.2}, "paths": [{"whole_spin": "singlet", "tries": 264, "path": "The lowest found. A lower one may exist.", "stages": [{"saddle_between": "the reactants' complex and the products' complex, by descents in DFT", "imaginary_mode_cm-1": "1540i", "enthalpy_over_the_free_reactants_at_298_K_kJ_mol": {"ωB97M-V": 126.0, "PW6B95-D3(BJ)": 123.5, "PBE0-D3(BJ)": 109.4, "r²SCAN-D4": 106.8, "CCSD(T)": 131.4, "range": "24.6 kJ/mol, 21% of their mean size", "signs": "agree"}, "of_which_zero_point_kJ_mol": -7.8, "entropy_at_298_K_J_mol_K": -164.1, "parting": ["Si–H 1.82 Å, order 0.50", "H–N 1.27 Å, order 0.41"], "forming": ["Si–N 1.85 Å, order 0.85; summed over that group's 2 donor atoms, 0.89", "H–H 1.08 Å, order 0.42"], "other_bonds_between_the_two": ["Si–H 1.90 Å, order 0.19"], "charge_on_the_first_reactants_atoms_e": -0.15, "structure_Å": "I 0.00 0.00 0.00; Si 0.15 -1.21 -2.20; H 0.02 -1.79 -3.92; H -0.81 -2.27 -1.86; I 2.51 -1.69 -2.30; N 0.51 1.50 -3.11; H 0.54 1.72 -2.11; H 1.47 1.33 -3.40; N -0.19 0.27 -3.25; H 0.01 -0.71 -4.03; H -1.19 0.47 -3.34"}]}], "rates": {"°C": [100, 200, 300, 400], "log10_rate_constant_cm3_per_molecule_and_s": {"ωB97M-V": [-31.7, -28.3, -25.9, -24.1], "PW6B95-D3(BJ)": [-31.4, -28.0, -25.7, -23.9], "PBE0-D3(BJ)": [-29.4, -26.4, -24.4, -22.8], "r²SCAN-D4": [-29.1, -26.2, -24.1, -22.6], "CCSD(T)": [-32.5, -28.9, -26.4, -24.5], "range": [3.4, 2.7, 2.3, 1.9]}, "ωB97M-V_log10_chance_per_collision": [-22.4, -18.9, -16.6, -14.9], "ωB97M-V_limited_at_300_°C_by": "a saddle", "ωB97M-V_tunnelling_factor_at_the_highest_saddle": [8.2, 3.0, 2.0, 1.6]}, "run_times": ["search over shapes, conformers and spins, with the learned potential OrbMol-v2, 4 runs (2 to 9 atoms): 12 to 22 s each on 4 vCPUs (AMD EPYC, Intel Xeon).", "ωB97X-D3(BJ) relaxations and vibrations, and single points in four functionals, in PySCF, 3 runs (2 to 6 atoms): 8 to 118 s each on 4 vCPUs (AMD EPYC).", "ωB97X-D3(BJ) relaxations and vibrations, and single points in four functionals, in PySCF (9 atoms): 543 s on 8 vCPUs (Intel Xeon).", "search for a reaction's path, with the learned potential OrbMol-v2, 2 runs (11 atoms): 202 to 259 s each on 16 vCPUs (Intel Xeon).", "ωB97X-D3(BJ) saddle search and vibrations, and single points in four functionals, in PySCF (11 atoms): 1,553 s on 8 vCPUs (AMD EPYC).", "CCSD(T) in a triple-zeta basis, and MP2 in that and a quadruple-zeta one, in PySCF, 2 runs (9 to 11 atoms): 781 to 1,056 s each on 16 vCPUs (AMD EPYC, Intel Xeon).", "CCSD(T) in a triple-zeta basis, and MP2 in that and a quadruple-zeta one, in PySCF (5 atoms): 122 s on 8 vCPUs (AMD EPYC).", "CCSD(T) in a triple-zeta basis, and MP2 in that and a quadruple-zeta one, in PySCF, 2 runs (2 to 6 atoms): 4 to 22 s each on 4 vCPUs (AMD EPYC)."]}